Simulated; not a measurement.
{"material": "I-42d ZnSnAs₂(100) on Fm-3m Ba₂MgWO₆(100)", "family": "junctions of semiconductors and insulators", "design": {"substrate": "Ba2MgWO6", "film": "ZnSnAs2", "fit": 1}, "method": "One abrupt interface between two stoichiometric slabs in vacuum, at 0 K, with the film strained to the substrate. Indices are on the axes of each space group's standard setting. Each crystal was relaxed beforehand in r²SCAN+rVV10 in VASP. The learned potential PET-MAD ranked its faces and endings, and with D3 chose the arrangement, and but for magnetic metals and some other magnets set the film's thinning and inner displacements and each slab's far face, which DFT holds as they are. r²SCAN+rVV10 in our DFT code (PAW, 480 eV, dipole correction) relaxed up to 6 Å on each side of the interface, and the same atoms of each slab alone, for up to three pairs of endings. The values are those of the pair with the highest work of separation less the cost of its two cuts, which is the potential's less what the bare slabs gain in DFT. Band edges are those of the unstrained bulk crystals in HSE06, plus any spin–orbit shift from r²SCAN in VASP, lined up by the atoms' potentials in each slab's middle, and followed to the interface along any field there.", "check_against_measurements": {"summary": "The valence offsets were compared with published measurements on 103 pairs, whatever face was measured, and the conduction offsets on 40, many of them derived from measured gaps. They were 0.91 and 0.93 eV off (root mean square). Half of the valence offsets were within 0.38 eV, but 19 missed by over 1 eV, and the worst by 3.9 eV. Sorted afterwards, those with a face that is said to be made neutral by a partly filled plane, or with a warning of a field, did no better than predicting no change, and those with a gap of over 6 eV were about 1.2 eV off. The work and the dipole are unchecked. About a fifth of the library was added after this comparison: most of its magnets, ordered alloys and semimetals, every crystal of over 24 atoms, and those with Pr, Nd or a noble gas.", "properties": {"valence offset": {"bar": "missed, with a mean error in a change of 0.92 eV, against a bar of 0.35 and 1.76 for predicting no change", "least_change_taken_as_resolved": "0.95 eV"}, "conduction offset": {"bar": "missed, with a mean error in a change of 0.70 eV, against a bar of 0.35 and 1.42 for predicting no change", "least_change_taken_as_resolved": "0.95 eV"}}}, "warnings": ["Nothing tests how far the two crystals would react in time, or whether this interface could be grown. Other faces, endings or oxygen contents can give very different values."], "caution": "Some of these results are doubtful; see the notes after them.", "substrate": {"formula": "Ba2MgWO6", "space_group": "Fm-3m", "lattice_lengths_A": [8.076, 8.076, 8.076], "face": "(100)", "cells_in_the_ending": 1, "outer_planes_before_relaxing": "Ba₂O₂, MgWO₄ at 2.1 Å", "on_the_relaxed_bare_face": "each element's outermost atom lies at a depth of 0.0 Å for O, 0.2 Å for Ba, 2.0 Å for Mg and 2.1 Å for W", "hse06_gap_eV": 4.29, "r2scan_rvv10_gap_without_spin_orbit_coupling_eV": 3.31, "spin_orbit_coupling_included": true, "bare_ionisation_energy_eV": 5.09, "bare_electron_affinity_eV": 0.8}, "film": {"formula": "ZnSnAs2", "space_group": "I-42d", "lattice_lengths_A": [5.851, 5.851, 11.709], "face": "(100)", "cells_in_the_ending": 1, "outer_planes_before_relaxing": "ZnSn, As₄ at 1.5 Å, Zn₂Sn₂ at 2.9 Å (the cut goes through a plane of Zn₂Sn₂, and leaves it partly filled, with ZnSn)", "on_the_relaxed_bare_face": "each element's outermost atom lies at a depth of 0.0 Å for Sn, 1.3 Å for Zn and 1.5 Å for As", "note": "The lattice lengths are the unstrained crystal's, and the bare levels the strained film's.", "hse06_gap_eV": 0.64, "r2scan_rvv10_gap_without_spin_orbit_coupling_eV": 0.35, "spin_orbit_coupling_included": true, "bare_ionisation_energy_eV": 4.37, "bare_electron_affinity_eV": 3.72}, "fit": "1 cell of ZnSnAs₂(100) on 2 of Ba₂MgWO₆(100), with [010] along [011], in 65.2 Å² and 164 atoms; the film is strained by −2.4% and −2.5% in the plane and +2.5% along its normal", "values": {"valence_offset_eV": 3.0, "conduction_offset_eV": -0.64, "work_of_separation_J_per_m2": 1.14, "shortest_distance_across_A": 1.95, "interface_dipole_eV": 2.28, "alignment": "straddling (type I), with the lower conduction edge in ZnSnAs₂ and the higher valence edge in ZnSnAs₂"}, "standard_errors": {}, "definitions": {"valence_offset_eV": "The film's valence edge less the substrate's.", "conduction_offset_eV": "The film's conduction edge less the substrate's.", "work_of_separation_J_per_m2": "The energy to part the interface into two relaxed slabs, with the film still strained.", "shortest_distance_across_A": "The shortest distance between an atom of the substrate and one of the film.", "interface_dipole_eV": "How far joining raises the film's levels against the substrate's, from where a common vacuum level puts them."}, "search": ["the learned potential PET-MAD, with D3's dispersion, relaxed 48 placings of 6 pairs of endings, and has a work of separation of 1.26 J/m² for this one", "Ba₂MgWO₆ ends, before relaxing and in one cell of its face, in Ba₂O₂, MgWO₄ at 2.1 Å", "ZnSnAs₂ ends, before relaxing and in one cell of its face, in ZnSn, As₄ at 1.5 Å, Zn₂Sn₂ at 2.9 Å (the cut goes through a plane of Zn₂Sn₂, and leaves it partly filled, with ZnSn)"], "other_endings": ["in the same DFT with Ba₂MgWO₆ ending in MgWO₄, Ba₂O₂ at 2.0 Å, which ranks 0.21 J/m² behind: valence offset +2.98 eV, conduction offset −0.66 eV, dipole −0.01 eV and work of separation 0.93 J/m², with a bare ionisation energy of 7.36 eV for Ba₂MgWO₆ and Zn–O nearest across (its joined cell's furthest atom, of Sn, moved 0.99 Å; less sure, for a rearranged bare slab)", "in the same DFT with Ba₂MgWO₆ ending in BaO, MgWO₄ at 2.0 Å (the cut goes through a plane of Ba₂O₂, and leaves it partly filled, with BaO), which ranks 0.44 J/m² behind: valence offset +2.96 eV, conduction offset −0.68 eV, dipole +2.63 eV and work of separation 0.78 J/m², with a bare ionisation energy of 4.70 eV for Ba₂MgWO₆ and Zn–O nearest across (its joined cell's furthest atom, of Sn, moved 0.89 Å; less sure, for a rearranged bare slab)"], "bonding": "shortest distance across 1.95 Å (Zn–O, the film's atom first); contacts within 1.17 times their covalent radii and 0.7 Å of both atoms' shortest: Zn–O 1.5 per nm² at 1.95 Å, Sn–O 1.5 per nm² at 2.06 Å, As–Ba 12.3 per nm² at 3.51–3.65 Å", "structure": {"cell_A": [[5.71, 0.0, 0.0], [0.0, 11.421, 0.0], [0.0, 0.0, 57.6]], "symbols": "Mg W O O O O O Ba Ba O Mg W O O O O O Ba Ba O Mg W O O O O O Ba Ba O Mg W O O O O O Ba Ba O Mg W O O O O O Ba Ba O Mg W O O O O O Ba Ba O Mg W O O O O O Ba Ba O Mg W O O O O O Ba Ba O Mg W O O O O O Ba Ba O Mg W O O O O O Ba Ba O Zn Sn As As As As Zn Zn Sn Sn As As As As Zn Zn Sn Sn As As As As Zn Zn Sn Sn As As As As Zn Zn Sn Sn As As As As Zn Zn Sn Sn As As As As Zn Zn Sn Sn As As As As Zn Zn Sn Sn As As As As Zn Sn", "substrate_atoms": 100, "positions_from_the_learned_potential_A": [[2.86, 2.86, 6.81], [0.0, 11.42, 6.97], [1.33, 4.38, 6.8], [4.38, 1.33, 6.8], [1.33, 1.33, 6.79], [4.38, 4.38, 6.79], [0.0, 11.42, 8.8], [0.0, 2.85, 8.75], [2.86, 0.0, 8.75], [2.85, 2.85, 8.89], [5.71, 11.42, 10.88], [2.85, 2.86, 10.83], [4.22, 1.49, 10.83], [1.49, 4.22, 10.83], [4.22, 4.22, 10.83], [1.49, 1.49, 10.83], [2.86, 2.86, 12.76], [2.86, -0.0, 12.85], [-0.0, 2.86, 12.85], [0.0, -0.0, 12.94], [2.86, 2.86, 14.87], [0.0, -0.0, 14.87], [1.36, 4.35, 14.87], [4.35, 1.36, 14.87], [1.36, 1.36, 14.87], [4.35, 4.35, 14.87], [0.0, -0.0, 16.8], [-0.0, 2.86, 16.89], [2.86, -0.0, 16.89], [2.86, 2.86, 16.98], [0.0, 0.0, 18.91], [2.86, 2.86, 18.91], [4.22, 1.49, 18.91], [1.49, 4.22, 18.91], [4.22, 4.22, 18.91], [1.49, 1.49, 18.91], [2.86, 2.86, 20.84], [2.85, 11.42, 20.91], [0.0, 2.86, 20.91], [5.71, 0.02, 21.02], [2.86, 2.86, 22.93], [5.7, 11.42, 22.96], [1.38, 4.33, 23.0], [4.33, 1.38, 22.99], [1.37, 1.38, 22.98], [4.34, 4.33, 22.99], [5.7, 11.41, 24.83], [0.0, 2.84, 24.93], [2.84, 11.38, 24.95], [2.89, 2.85, 25.29], [2.86, 8.57, 6.81], [0.0, 5.71, 6.97], [1.33, 10.09, 6.8], [4.38, 7.04, 6.8], [1.33, 7.04, 6.79], [4.38, 10.09, 6.79], [0.0, 5.71, 8.8], [0.0, 8.57, 8.75], [2.86, 5.71, 8.75], [2.85, 8.56, 8.89], [5.71, 5.71, 10.88], [2.85, 8.57, 10.83], [4.22, 7.2, 10.83], [1.49, 9.93, 10.83], [4.22, 9.93, 10.83], [1.49, 7.2, 10.83], [2.86, 8.57, 12.76], [2.86, 5.71, 12.85], [-0.0, 8.57, 12.85], [0.0, 5.71, 12.94], [2.86, 8.57, 14.87], [0.0, 5.71, 14.87], [1.36, 10.06, 14.87], [4.35, 7.08, 14.87], [1.36, 7.08, 14.87], [4.35, 10.06, 14.87], [0.0, 5.71, 16.8], [-0.0, 8.57, 16.89], [2.86, 5.71, 16.89], [2.86, 8.57, 16.98], [-0.0, 5.71, 18.91], [2.86, 8.57, 18.91], [4.22, 7.2, 18.91], [1.49, 9.93, 18.91], [4.22, 9.93, 18.91], [1.49, 7.2, 18.91], [2.86, 8.56, 20.84], [2.86, 5.71, 20.92], [5.71, 8.57, 20.92], [5.71, 5.69, 21.03], [2.85, 8.56, 22.98], [0.0, 5.71, 22.97], [1.36, 10.06, 22.96], [4.34, 7.07, 22.97], [1.37, 7.07, 22.95], [4.34, 10.06, 22.95], [0.01, 5.72, 24.85], [5.71, 8.58, 24.97], [2.86, 5.76, 24.94], [2.83, 8.56, 25.13], [5.69, 5.74, 49.3], [4.98, 10.72, 50.81], [4.07, 7.42, 49.11], [1.59, 4.09, 49.17], [0.98, 10.62, 48.78], [4.84, 0.91, 48.78], [2.95, 0.11, 47.43], [0.15, 2.98, 47.54], [2.79, 5.69, 47.5], [5.64, 8.63, 47.38], [1.44, 1.48, 46.08], [4.06, 10.02, 45.88], [4.43, 4.29, 45.99], [1.42, 7.17, 45.82], [5.7, 5.74, 44.45], [2.84, 8.59, 44.45], [5.7, 0.02, 44.45], [2.85, 2.88, 44.45], [4.27, 7.16, 43.08], [1.27, 4.31, 42.95], [1.56, 10.02, 42.95], [4.27, 1.46, 42.82], [2.85, 0.03, 41.45], [5.7, 2.88, 41.45], [2.84, 5.73, 41.46], [5.7, 8.59, 41.46], [1.42, 1.45, 40.09], [4.13, 10.02, 39.95], [4.42, 4.31, 39.95], [1.42, 7.17, 39.82], [5.7, 5.74, 38.46], [2.84, 8.59, 38.46], [5.7, 0.02, 38.46], [2.85, 2.88, 38.46], [4.27, 7.16, 37.09], [1.27, 4.31, 36.96], [1.56, 10.02, 36.95], [4.27, 1.46, 36.82], [2.85, 0.03, 35.46], [5.7, 2.88, 35.46], [2.84, 5.73, 35.46], [5.7, 8.59, 35.46], [1.42, 1.45, 34.09], [4.13, 10.02, 33.96], [4.42, 4.31, 33.96], [1.42, 7.17, 33.83], [5.7, 5.74, 32.46], [2.84, 8.59, 32.46], [5.7, 0.02, 32.46], [2.85, 2.88, 32.46], [4.3, 7.2, 31.16], [1.26, 4.28, 30.97], [1.59, 10.03, 30.98], [4.24, 1.45, 30.81], [2.82, 11.41, 29.38], [0.03, 2.82, 29.43], [2.87, 5.77, 29.56], [5.67, 8.66, 29.49], [1.09, 1.13, 27.92], [4.4, 10.23, 27.91], [4.59, 4.58, 27.94], [1.25, 6.99, 27.94], [2.87, 8.6, 27.05], [2.83, 2.83, 27.33]], "relaxed_positions_A": [[2.86, 2.86, 6.81], [0.0, 11.42, 6.97], [1.33, 4.38, 6.8], [4.38, 1.33, 6.8], [1.33, 1.33, 6.79], [4.38, 4.38, 6.79], [0.0, 11.42, 8.8], [0.0, 2.85, 8.75], [2.86, 0.0, 8.75], [2.85, 2.85, 8.89], [5.71, 11.42, 10.88], [2.85, 2.86, 10.83], [4.22, 1.49, 10.83], [1.49, 4.22, 10.83], [4.22, 4.22, 10.83], [1.49, 1.49, 10.83], [2.86, 2.86, 12.76], [2.86, 0.0, 12.85], [0.0, 2.86, 12.85], [0.0, 0.0, 12.94], [2.86, 2.86, 14.87], [0.0, 0.0, 14.87], [1.36, 4.35, 14.87], [4.35, 1.36, 14.87], [1.36, 1.36, 14.87], [4.35, 4.35, 14.87], [0.0, 0.0, 16.8], [0.0, 2.86, 16.89], [2.86, 0.0, 16.89], [2.86, 2.86, 16.98], [0.0, 0.0, 18.91], [2.86, 2.86, 18.91], [4.22, 1.49, 18.91], [1.49, 4.22, 18.91], [4.22, 4.22, 18.91], [1.49, 1.49, 18.91], [2.86, 2.86, 20.84], [2.85, 11.42, 20.92], [0.0, 2.86, 20.92], [5.71, 0.02, 21.02], [2.86, 2.85, 22.96], [5.71, 11.42, 22.96], [1.38, 4.33, 23.0], [4.33, 1.38, 22.98], [1.37, 1.38, 22.98], [4.34, 4.34, 22.98], [5.7, 11.41, 24.83], [0.0, 2.84, 24.93], [2.85, 11.37, 24.97], [2.89, 2.85, 25.26], [2.86, 8.57, 6.81], [0.0, 5.71, 6.97], [1.33, 10.09, 6.8], [4.38, 7.04, 6.8], [1.33, 7.04, 6.79], [4.38, 10.09, 6.79], [0.0, 5.71, 8.8], [0.0, 8.57, 8.75], [2.86, 5.71, 8.75], [2.85, 8.56, 8.89], [5.71, 5.71, 10.88], [2.85, 8.57, 10.83], [4.22, 7.2, 10.83], [1.49, 9.93, 10.83], [4.22, 9.93, 10.83], [1.49, 7.2, 10.83], [2.86, 8.57, 12.76], [2.86, 5.71, 12.85], [0.0, 8.57, 12.85], [0.0, 5.71, 12.94], [2.86, 8.57, 14.87], [0.0, 5.71, 14.87], [1.36, 10.06, 14.87], [4.35, 7.08, 14.87], [1.36, 7.08, 14.87], [4.35, 10.06, 14.87], [0.0, 5.71, 16.8], [0.0, 8.57, 16.89], [2.86, 5.71, 16.89], [2.86, 8.57, 16.98], [0.0, 5.71, 18.91], [2.86, 8.57, 18.91], [4.22, 7.2, 18.91], [1.49, 9.93, 18.91], [4.22, 9.93, 18.91], [1.49, 7.2, 18.91], [2.86, 8.56, 20.84], [2.86, 5.71, 20.93], [5.71, 8.56, 20.93], [5.71, 5.69, 21.02], [2.85, 8.57, 22.99], [0.0, 5.71, 22.97], [1.37, 10.06, 22.96], [4.34, 7.08, 22.97], [1.37, 7.07, 22.94], [4.34, 10.05, 22.94], [0.01, 5.72, 24.85], [5.7, 8.58, 24.99], [2.86, 5.77, 24.96], [2.83, 8.56, 25.11], [5.7, 5.74, 49.32], [4.99, 10.73, 50.83], [4.08, 7.43, 49.13], [1.6, 4.09, 49.19], [0.99, 10.63, 48.8], [4.85, 0.92, 48.8], [2.96, 0.12, 47.45], [0.16, 2.98, 47.57], [2.8, 5.7, 47.53], [5.65, 8.63, 47.4], [1.45, 1.49, 46.1], [4.07, 10.03, 45.9], [4.44, 4.29, 46.02], [1.43, 7.18, 45.84], [5.71, 5.75, 44.47], [2.85, 8.6, 44.47], [5.71, 0.03, 44.48], [2.85, 2.89, 44.48], [4.28, 7.17, 43.11], [1.28, 4.31, 42.98], [1.57, 10.03, 42.97], [4.28, 1.46, 42.84], [2.85, 0.03, 41.48], [5.71, 2.88, 41.48], [2.85, 5.74, 41.48], [5.71, 8.6, 41.48], [1.42, 1.46, 40.11], [4.14, 10.02, 39.98], [4.43, 4.32, 39.97], [1.43, 7.17, 39.84], [5.71, 5.75, 38.48], [2.85, 8.6, 38.48], [5.71, 0.03, 38.48], [2.85, 2.89, 38.48], [4.28, 7.17, 37.11], [1.28, 4.31, 36.98], [1.57, 10.03, 36.98], [4.28, 1.46, 36.85], [2.85, 0.03, 35.48], [5.71, 2.88, 35.48], [2.85, 5.74, 35.48], [5.71, 8.6, 35.48], [1.42, 1.46, 34.11], [4.14, 10.02, 33.98], [4.43, 4.32, 33.98], [1.43, 7.17, 33.85], [5.71, 5.75, 32.48], [2.85, 8.6, 32.48], [5.71, 0.03, 32.48], [2.85, 2.89, 32.48], [4.31, 7.21, 31.16], [1.27, 4.29, 30.98], [1.59, 10.03, 30.99], [4.25, 1.45, 30.83], [2.81, 11.43, 29.41], [0.05, 2.82, 29.47], [2.88, 5.77, 29.59], [5.67, 8.66, 29.5], [1.09, 1.14, 27.91], [4.38, 10.23, 27.91], [4.57, 4.55, 27.95], [1.27, 6.98, 27.94], [2.86, 8.59, 27.06], [2.82, 2.83, 27.32]], "largest_force_eV_per_A": 0.009}, "notes_on_the_results": {"known_limit": "Our DFT code often warns that a k-mesh, which is shifted off Γ, lacks the crystal's symmetry. For 107 bulk crystals with that warning, the HSE06 gaps were within 0.1 eV of VASP's. Its effect on the slabs is untested. ", "warnings": ["ZnSnAs₂'s bare levels, and so the dipole, are those of its partly filled plane, and may be far from a real surface's. So may the line-up, where the crystals hardly bond.", "Alone, the slab of ZnSnAs₂ has rearranged, moving an atom of Sn by 1.4 Å. Its bare levels are that slab's, and the work is measured against it."]}, "run_times": ["structure search with the learned potential PET-MAD and D3 (164 atoms): 536 s on 16 vCPUs (AMD EPYC).", "r²SCAN+rVV10 potentials and edges of a bulk crystal in our DFT code, 2 runs (8 to 10 atoms): 6 to 14 s each on 16 vCPUs (AMD EPYC).", "HSE06 band edges of a bulk crystal in our DFT code, 2 runs (8 to 10 atoms): 9 to 14 s each on 16 vCPUs (AMD EPYC).", "r²SCAN+rVV10 relaxation of a slab in our DFT code, 7 runs (64 to 164 atoms): 141 to 2,428 s each on 16 vCPUs (AMD EPYC, Intel Xeon).", "r²SCAN+rVV10 single point of a slab in our DFT code, 7 runs (64 to 164 atoms): 56 to 897 s each on 16 vCPUs (AMD EPYC, Intel Xeon)."]}